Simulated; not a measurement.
{"formula": "Ta2PdSe7", "space_group": "C2/m", "property": "orbital make-up of the electronic states", "method": {"name": "r²SCAN+rVV10, with Löwdin's projections of the states", "program": "our DFT code", "known_error": "In our tests on 61 crystals, our DFT code and VASP agreed within 0.05 eV on a centre and 1 point on a share nine times in ten, but another choice of orbitals often changes a share by 10 to 60% of itself, and typically moves a centre by 0.1 eV, or by 0.3 for an early metal's d and 0.7 for a metal's p."}, "notes": ["Our DFT code projects the states on free atoms' orbitals, made orthogonal by Löwdin's method, and our own script averages over energy, so counts and shares are approximate.", "A shell's centre is the mean energy of the middle 80% of its filled states, over all its element's atoms, and its marks are the means around their 10% and 90% points. Its count includes its share of the bonds, so a formally empty shell has one too.", "Energies are from the Fermi level, and states are counted down to −12 eV, or −17 for Ta 5d and Se 4p. A shell may have gaps between its marks, so its centre is a mean and needn't be a level. Weight in a distant band can pull a mark far out, and the centre too.", "Densities of states are of both spins, and are converged to about 5%, except beside narrow peaks and in dips. Those at the Fermi level are averaged over about 0.1 eV, so beside a steep edge they take in its tail.", "The rest of the states lies in shells that aren't named, such as most elements' outer s, or in no orbital, as between the atoms. Most metals' empty p shells aren't projected on, so their neighbours' counts and shares take in part of that weight.", "These states are calculated without spin–orbit coupling, which would split Se 4p and Ta 5d."], "values": {"filled_shells": {"Pd 4d": {"electrons_per_atom": 8.8, "centre_eV": -3.98, "lower_mark_eV": -5.7, "upper_mark_eV": -2.0}, "Ta 5d": {"electrons_per_atom": 3.7, "centre_eV": null, "lower_mark_eV": null, "upper_mark_eV": -1.3}, "Se 4p": {"electrons_per_atom": 4.3, "centre_eV": -3.42, "lower_mark_eV": -5.9, "upper_mark_eV": -1.1}}, "states_at_the_fermi_level_per_eV_per_atom": 0.099, "mean_states_per_eV_per_atom_in_ranges_from_the_fermi_level": {"−1.5 to 0 eV": 0.42, "−0.3 to 0 eV": 0.092, "0 to 0.3 eV": 0.083, "0 to 1.5 eV": 0.43}, "shares_at_the_fermi_level_percent": {"Ta 5d": 45, "Se 4p": 45, "Pd 4d": 4, "the rest": 6}, "states_at_the_fermi_level_per_eV_per_atom_of_its_element": {"Pd 4d": 0.04, "Ta 5d": 0.22, "Se 4p": 0.063}}, "structure": {"cell": {"a": 14.107, "b": 3.54, "c": 18.972, "beta": 109.07}, "sites": [["Pd", "4i", 0.1888, 0, 0.2118], ["Ta", "4i", 0.2702, 0, 0.9087], ["Ta", "4i", 0.3476, 0, 0.6003], ["Se", "4i", 0.0248, 0, 0.419], ["Se", "4i", 0.0677, 0, 0.2965], ["Se", "4i", 0.1412, 0, 0.9895], ["Se", "4i", 0.2349, 0, 0.6938], ["Se", "4i", 0.2991, 0, 0.4481], ["Se", "4i", 0.3481, 0, 0.1694], ["Se", "4i", 0.422, 0, 0.8705]], "relaxed_in": "r²SCAN+rVV10", "starting_structure": "a guess, made by putting other elements into another crystal's structure, and relaxing or resizing it with learned potentials"}, "ground_state": {"method": "r²SCAN+rVV10", "program": "our DFT code", "energy_above_hull_meV_per_atom": 9, "magnetic_order": "none"}, "notes_on_the_results": {"notes": ["Part of Ta 5d lies far down, among the s bands, which pull its lower mark down to −9.8 eV, and can pull its centre too, which comes out at −3.69 eV, so neither is given as a value.", "Within 1.5 eV of the Fermi level the density of states, per eV and atom and averaged over about 0.1 eV, is highest (0.70) at +1.00 eV. Within 1.5 eV of the Fermi level it is lowest (0.076) at +0.15 eV."]}, "run_times": {"this_property": ["Our DFT code, r²SCAN+rVV10 single point with density of states (20 atoms, 10×10×10 k-mesh, 19×19×19 k-mesh for the density of states): 10 min on 16 vCPUs (AMD EPYC)."]}}